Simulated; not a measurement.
{"title": "Diffusion of Zn through TiSi, as an interstitial", "series": ["Guests in TiSi, between the sites", "Zn in silicides, between the sites"], "method": "Plane-wave PAW DFT in our DFT code, in a neutral periodic cell of the ideal crystal, of fixed size, at 0 K, with no zero-point energy or spin–orbit coupling. The learned potential PET-MAD-S 1.6 proposed starting structures, and gives none of the values. r²SCAN relaxed them with quicker settings: a 2×2×2 k-mesh, a smearing of 0.2 eV, coarser grids, larger cores for a host's late metals, and plane waves that fade out around 390 eV. r²SCAN's energies are single points at those structures, on a 6×6×5 mesh (interpolated from a coarser one) with that cutoff at 390 eV and a search for lower electronic and magnetic states, and are extrapolated from a smearing of 0.1 eV to none. PBEsol, RPBE and optB86b-vdW gave single points on the coarse mesh, with spin only where r²SCAN has moments and with those structures stretched to each one's own lattice, and take r²SCAN's correction for the mesh.", "search": "The potential found 12 forms and tried 50 paths between them. r²SCAN then made 16 relaxations, screened the saddles that could matter by single points, and made 4 climbing-image elastic bands, from bent starts. No saddle's vibrations were calculated. The search lets the guest push out a host atom that stays near, but adds no other defect to the ideal crystal. This is diffusion through the perfect lattice, while in a real film grain boundaries are often much faster.", "definitions": "The migration barrier is the highest saddle of the lowest path found on which the guest can travel without end, over the defect's lowest form. The highest saddle over the guest's own element is the solution energy plus the barrier. The guest comes from hexagonal close-packed Zn. A relaxation volume is by how much the defect would swell the crystal at a fixed shape (which the bulk modulus also assumes), and directions are on the conventional cell's three axes.", "known_errors": "Interstitials' barriers in compounds haven't been checked against measurements. In tests, a final mesh 1.6 times as dense moved 9 barriers by 0.01 eV on average (0.4% of their size, and 0.03 eV at most), and 21 vacancies' formation energies by 0.03 eV on average (1.4% of their size, and 0.13 eV at most). Cells of twice the size moved 14 barriers by 0.09 eV on average (3.0% of their size, and 0.39 eV at most), and 12 vacancies' formation energies by 0.07 eV on average (2.3% of their size, and 0.29 eV at most). VASP in our DFT code's place moved 7 barriers by 0.01 eV on average (0.3% of their size, and 0.02 eV at most), and 4 vacancies' formation energies by 0.01 eV on average (0.3% of their size, and 0.02 eV at most). The search can miss a lower path or form. Of 53 routes that a test searched again, twice as hard and with other potentials, 4 ended with a saddle or a resting form over 0.1 eV lower, and 2 with one that much higher, by up to 23% of the barrier. ", "host": {"name": "TiSi", "structure": "FeB type", "space_group": "Pnma (62)", "r²SCAN lattice constants, Å": [6.507, 3.631, 4.99], "r²SCAN bulk modulus, GPa": 155, "supercell": "96 sites, at least 11.91 Å from their images", "formation energy, eV per atom": {"r²SCAN": -0.81, "PBEsol": -0.85, "RPBE": -0.74, "optB86b-vdW": -0.77}, "r²SCAN mean Bader charges, e": {"Ti": 1.26, "Si": -1.26}, "r²SCAN chemical potentials, in eV from the pure elements'": {"Ti-rich": {"Ti": 0.0, "Si": -1.61}, "Si-rich": {"Ti": -1.61, "Si": 0.0}}}, "values": {"migration barrier, eV": {"r²SCAN": 2.08, "PBEsol": 2.1, "RPBE": 1.91, "optB86b-vdW": 1.98}, "solution energy, eV": {"r²SCAN": 3.77, "PBEsol": 3.63, "RPBE": 3.71, "optB86b-vdW": 3.65}, "highest saddle over the guest's own element, eV": {"r²SCAN": 5.85, "PBEsol": 5.72, "RPBE": 5.63, "optB86b-vdW": 5.64}, "directions": "That barrier is for travel along [0 1 0] or any equivalent.", "migration barrier in all three dimensions, eV": {"r²SCAN": 2.51, "PBEsol": 2.49, "RPBE": 2.29, "optB86b-vdW": 2.39}, "agreement": "r²SCAN, PBEsol, RPBE and optB86b-vdW put the migration barrier from 1.91 to 2.10 eV, a spread of 9% of r²SCAN's value."}, "rates": {"about": "Each is log₁₀ of a rate in s⁻¹, as ν exp(−E/kT) with that functional's energy. ν is 4.9 THz, the frequency in a sine-shaped well of the limiting hop's r²SCAN height, length and mass. That leaves out the entropy and the number of equivalent hops, which can add two or more decades, and an error of 0.1 eV is 0.75 decades at 400 °C.", "one interstitial's passages over the highest saddle": {"100 °C": {"r²SCAN": -15.4, "PBEsol": -15.7, "RPBE": -13.1, "optB86b-vdW": -14.1}, "400 °C": {"r²SCAN": -2.9, "PBEsol": -3.0, "RPBE": -1.6, "optB86b-vdW": -2.2}, "800 °C": {"r²SCAN": 2.9, "PBEsol": 2.8, "RPBE": 3.7, "optB86b-vdW": 3.4}}}, "the lowest form, in r²SCAN": {"form": "The guest lies off the sites, 2.04 Å from the nearest.", "guest's nearest atoms' distances, Å": {"Ti": [2.33, 2.33, 2.33, 2.35], "Si": [2.34, 2.39, 2.45, 2.45]}, "guest's Bader charge, e": -0.69, "guest's Bader volume, Å³": 13.0, "guest's moment, μB": 0.0, "relaxation volume, Å³": 17.2, "atoms around the guest (x y z from it, Å)": "Ti 0.37 -2.09 -0.97; Ti 0.37 2.09 -0.97; Ti -2.28 0.00 0.48; Si -1.19 0.00 -2.02; Ti 1.49 0.00 1.81; Si 2.18 0.00 -0.97; Si -0.55 -1.83 1.53; Si -0.55 1.83 1.53; Si -1.13 0.00 3.00; Si 2.73 -1.85 0.48; Si 2.73 1.85 0.48"}, "the highest saddle, in r²SCAN": {"on a hop in which": "the guest moves 2.54 Å", "guest's nearest atoms' distances, Å": {"Ti": [2.2, 2.21], "Si": [2.22, 2.23]}, "guest's Bader charge, e": -0.66, "guest's Bader volume, Å³": 14.7, "guest's moment, μB": 0.0, "relaxation volume, Å³": 21.6, "atoms around the guest (x y z from it, Å)": "Ti -1.55 -1.14 -1.09; Ti 1.57 1.18 1.01; Si -0.25 -0.93 2.00; Si 0.30 0.96 -1.99; Ti -2.07 0.89 1.81; Ti 2.11 -0.85 -1.83; Ti 1.17 -2.63 0.63; Ti -1.12 2.67 -0.65; Si -3.02 0.92 -0.77; Si 3.06 -0.88 0.74; Si 0.31 -2.71 -1.82; Si -0.27 2.75 1.79; Si 0.34 0.96 3.32; Si -0.28 -0.92 -3.35"}, "path": {"about": "Energies here are r²SCAN's with the quicker settings, over form A, which is the lowest with the final ones. These hops can be repeated without end, and each round advances the guest by 1.82 Å along [0 1 0] on average.", "forms": {"A": {"energy, eV": 0.0, "form": "The guest lies off the sites, 2.04 Å from the nearest."}}, "hops": [{"from": "A", "to": "A", "in which": "the guest moves 2.54 Å", "top, eV": 2.07}]}, "run_times": ["r²SCAN relaxation of the perfect supercell, in our DFT code (96 atoms): 67 s on 16 vCPUs (AMD EPYC).", "r²SCAN single points at the full cutoff, on the fine mesh with a search for lower electronic states, and on the coarse mesh, in our DFT code, 4 runs (96 to 97 atoms): 22 to 26 s each on one H100.", "single points in PBEsol, RPBE, optB86b-vdW, in our DFT code, 2 runs (96 to 97 atoms): 13 to 20 s each on one H100.", "relaxations of a reference crystal or molecule in each functional, in our DFT code, 8 runs (2 to 8 atoms): 5 to 53 s each on 8 vCPUs (AMD EPYC).", "a search for forms and paths with the learned potential PET-MAD-S 1.6, which only proposes structures, 2 runs (97 atoms): 740 to 867 s each on 8 vCPUs (AMD EPYC, Intel Xeon).", "a stretch of the search for the lowest path, which is many r²SCAN relaxations and elastic bands, in our DFT code (97 atoms): 118 s on one H100."]}